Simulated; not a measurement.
{"series": "Paramagnetic Ag on a cation's site, where that cation's formal charge and the defect's charge add to +5, with S = 1", "what_changes": "the host or the site, and with them perhaps the atom that holds the spin", "about": "These values are gathered from the members' own records, and the series may have further members that aren't given here. A pair of members is compared in the methods that have both. The methods disagree on it if two put it in opposite orders, each by more than any stated margin, and it's otherwise too close to tell if one is within that margin. Signs are counted likewise. A percentage is null where the mean size is within the margin. Agreement between methods doesn't show that they're right.", "quantities": [{"quantity": "the isotropic hyperfine coupling of ¹⁰⁷Ag, in MHz", "methods_and_checks": ["These are calculated by DFT in VASP, in HSE06, a dielectric-dependent PBE0, r²SCAN and PBEsol, all at HSE06's static structure, with no spin–orbit coupling. Even in the hybrids, a small isotropic part can be off by tens of per cent or more for that reason, as each record's tests on radicals show. Each cell has one k-point. For the same spin density a coupling goes as 1/S. Against measured couplings, HSE06's median error in size was 7% for nuclei other than transition-metal guests' own, which passed our check, and 39% for those, which missed it: d³ and d⁵ ions were too small, and the d⁷ and d⁸ ions of Co, Ni and Cu too large."], "members": [{"member": "Ag_Hf(+1) in Hf₀.₅Zr₀.₅O₂ in hafnia's polar orthorhombic form, with Hf and Zr in alternate (001) planes", "note": "a small coupling of Zr is rough; perhaps not the lowest state", "HSE06": 14.1, "DD-PBE0": 12.8, "r²SCAN": 8.95, "PBEsol": 0.82}, {"member": "Ag_Si(+1) in α-quartz SiO₂", "note": "has opposed spins; perhaps not the lowest state", "HSE06": 23.6, "DD-PBE0": 17.1, "r²SCAN": 32.1, "PBEsol": 63.9}], "agreement": {"margin": 1.0, "all methods": {"on_each_member's_sign": {"agree": 1, "disagree": 0, "too_close_to_tell": 1}, "on_each_pair's_order": {"agree": 1, "disagree": 0}}, "DD-PBE0 against HSE06": {"on_each_member's_sign": {"agree": 2, "disagree": 0}, "on_each_pair's_order": {"agree": 1, "disagree": 0}, "mean_difference": -3.9, "mean_absolute_difference_as_percent_of_the_mean_size": 20.7, "mean_absolute_difference_in_changes_between_members_as_percent_of_their_mean_size": 54.7}, "r²SCAN against HSE06": {"on_each_member's_sign": {"agree": 2, "disagree": 0}, "on_each_pair's_order": {"agree": 1, "disagree": 0}, "mean_difference": 1.67, "mean_absolute_difference_as_percent_of_the_mean_size": 36.2, "mean_absolute_difference_in_changes_between_members_as_percent_of_their_mean_size": 143.7}, "PBEsol against HSE06": {"on_each_member's_sign": {"agree": 1, "disagree": 0, "too_close_to_tell": 1}, "on_each_pair's_order": {"agree": 1, "disagree": 0}, "mean_difference": 13.5, "mean_absolute_difference_as_percent_of_the_mean_size": 142.1, "mean_absolute_difference_in_changes_between_members_as_percent_of_their_mean_size": 564.0}}}, {"quantity": "the net spin in the space that is nearer to the guest than to any other atom, in electrons", "methods_and_checks": ["These are calculated by DFT in VASP, in HSE06, a dielectric-dependent PBE0, r²SCAN and PBEsol, all at HSE06's static structure, with no spin–orbit coupling. Even in the hybrids, a small isotropic part can be off by tens of per cent or more for that reason, as each record's tests on radicals show. Each cell has one k-point. For the same spin density a coupling goes as 1/S. Against measured couplings, HSE06's median error in size was 7% for nuclei other than transition-metal guests' own, which passed our check, and 39% for those, which missed it: d³ and d⁵ ions were too small, and the d⁷ and d⁸ ions of Co, Ni and Cu too large."], "members": [{"member": "Ag_Hf(+1) in Hf₀.₅Zr₀.₅O₂ in hafnia's polar orthorhombic form, with Hf and Zr in alternate (001) planes", "note": "a small coupling of Zr is rough; perhaps not the lowest state", "HSE06": 0.065, "DD-PBE0": 0.072, "r²SCAN": 0.099, "PBEsol": 0.119}, {"member": "Ag_Si(+1) in α-quartz SiO₂", "note": "has opposed spins; perhaps not the lowest state", "HSE06": 0.032, "DD-PBE0": 0.043, "r²SCAN": 0.062, "PBEsol": 0.126}], "agreement": {"margin": 0.02, "all methods": {"on_each_member's_sign": {"agree": 2, "disagree": 0}, "on_each_pair's_order": {"agree": 0, "disagree": 0, "too_close_to_tell": 1}}, "DD-PBE0 against HSE06": {"on_each_member's_sign": {"agree": 2, "disagree": 0}, "on_each_pair's_order": {"agree": 1, "disagree": 0}, "mean_difference": 0.009, "mean_absolute_difference_as_percent_of_the_mean_size": 18.6, "mean_absolute_difference_in_changes_between_members_as_percent_of_their_mean_size": 12.1}, "r²SCAN against HSE06": {"on_each_member's_sign": {"agree": 2, "disagree": 0}, "on_each_pair's_order": {"agree": 1, "disagree": 0}, "mean_difference": 0.032, "mean_absolute_difference_as_percent_of_the_mean_size": 66.0, "mean_absolute_difference_in_changes_between_members_as_percent_of_their_mean_size": 12.1}, "PBEsol against HSE06": {"on_each_member's_sign": {"agree": 2, "disagree": 0}, "on_each_pair's_order": {"agree": 0, "disagree": 0, "too_close_to_tell": 1}, "mean_difference": 0.074, "mean_absolute_difference_as_percent_of_the_mean_size": 152.6, "mean_absolute_difference_in_changes_between_members_as_percent_of_their_mean_size": 121.2}}}]}